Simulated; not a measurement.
{"property": "nucleation of a metal on a surface: a small cluster, flat against heaped", "metal": "Pd", "atoms": 3, "substrate": "hydroxylated monoclinic HfO₂(-111), with 2.3 terminal OH and 2.3 bridging OH per nm²", "series": ["Pd clusters on hydroxylated monoclinic HfO₂(-111), with 2.3 terminal OH and 2.3 bridging OH per nm², by the number of atoms", "Clusters of 3 atoms on hydroxylated monoclinic HfO₂(-111), with 2.3 terminal OH and 2.3 bridging OH per nm², by the metal", "Clusters of 3 Pd atoms, by the substrate"], "slab": "The slab was cut from the bulk crystal, with 3 trilayers, of which the lowest is held. Water was split on it, at places that were sought with the learned potential PET-MAD and ranked in r²SCAN+rVV10. Its back has the same ending, which is held too. Its cell has 126 atoms. A terminal OH can lean over to bridge two Hf at almost no change of energy, so an adsorbate can move it. On the like face of ZrO₂ every OH is bridging.", "method": "Plane-wave PAW DFT, with a dipole correction, a 2×2 k-mesh and 0.03 eV of Gaussian smearing, from which the energies are extrapolated to none. r²SCAN+rVV10 (cutoff 570 eV) chose the structures. PBEsol (510 eV) and rev-vdW-DF2 (510 eV) relaxed those again wherever they give a value, with no wider search. All are on r²SCAN+rVV10's lattice. In the DFT code each final energy had a search for lower electronic states with collinear spins, which doesn't try every magnetic order. There is no spin–orbit, zero-point or thermal term, and no vibrations were calculated. The free atom is in each method's lowest state, which needn't be the real atom's.", "search": "The learned potentials PET-MAD-S v1.6.0 and PET-OMat-S v1.0.0 (with D3) and a third one relaxed 410 random, grown and altered starts, and any that split or came within 4.3 Å of its periodic image was dropped. r²SCAN+rVV10 at 450 eV on a 1×1 k-mesh shifted off Γ began to relax 18 of their low structures, and went on with 7, of which 3 had the full settings. A potential also chose some of the relaxations' steps, but every structure here ends on DFT's own forces (at most 0.06 eV/Å, or 0.08 in the other relaxed methods).", "definitions": "A cluster is heaped if an atom sits on top of others, or stands over 1.2 Å above one and clearly further from the slab, so an upright one counts. Any other is called flat, and can be tilted, puckered or even three-dimensional. Either may be a saddle. One under which a bond of the slab has parted counts apart, as reacted. Reactions, alloying and defects weren't searched for. But for their difference, the energies are of the lower of flat and heaped, and a positive binding is a gain.", "known_errors": "This method missed our own marks against measurements. In r²SCAN+rVV10, dimers' binding on metals had a median error of 47% (0.09 eV; always guessing the measured median gives 34%), too strong in 6 of 14, with the right sign in 10 of 11 changes over 0.1 eV. Lone atoms' binding, nearly all on metals, had a median error of 26% (0.53 eV; always guessing the measured median gives 15%), too strong in 21 of 26, with the right sign in 48 of 62 changes over 0.1 eV. Whether the flat cluster of six is the lower gave the observed wetting in 50 of 59 pairs, and wrongly said 'wets' in 9 and 'does not wet' in 0, while guessing that metals alone are wetted gets 50. No nitride, silica or passivated face was among these. A search of twice the effort from another seed, on 25 random pairs of this sort, ended over 0.1 eV lower for 8 of 129 structures and as much higher for 1 (by at most 1.2 eV, or 11% of that one's binding against free atoms). It found 6 forms that the first hadn't, and missed 3. With a denser mesh (and a metal one layer thicker) or a wider sheet, the binding per atom of 12 clusters of four against free atoms moved by at most 0.09 eV (2%). Heaped less flat moved by at most 0.11 eV (10% of its mean size), but for one case whose new search missed the lowest heap, by 2.0 eV.", "doubts": ["Bulk Pd is magnetic in r²SCAN+rVV10, which the real metal isn't."], "energies_eV": {"heaped less flat, for the whole cluster (positive if flat is lower)": {"r²SCAN+rVV10": 0.2, "PBEsol": -0.05, "rev-vdW-DF2": -0.08}, "binding per atom, against lone adatoms": {"r²SCAN+rVV10": -0.15, "PBEsol": -0.21, "rev-vdW-DF2": -0.17}, "binding of the last atom, against a lone adatom": {"r²SCAN+rVV10": -0.1, "PBEsol": -0.25, "rev-vdW-DF2": -0.16}, "energy per atom over the bulk metal": {"r²SCAN+rVV10": 1.86, "PBEsol": 1.98, "rev-vdW-DF2": 1.82}, "binding per atom, against free atoms": {"r²SCAN+rVV10": 2.58, "PBEsol": 2.47, "rev-vdW-DF2": 2.2}}, "agreement_on_the_sign": {"heaped less flat, for the whole cluster (positive if flat is lower)": "the methods disagree", "binding per atom, against lone adatoms": "all 3 methods agree"}, "structures_in_r²SCAN+rVV10": {"surface_cell_ang": [[11.87, 0.0], [-4.94, 11.03]], "flat": {"shape": "planar", "raised_atoms": 0, "distances_between_neighbours_ang": [2.54, 2.55, 2.57], "each_atom's_nearest_in_the_slab_ang": ["H 2.40, O 2.48, Hf 2.73, O 2.73", "O 2.23, O 2.54", "O 2.17"], "heights_over_the_clean_slab's_highest_atom_but_H_ang": [0.94, 0.63, 0.86], "largest_move_of_a_slab_atom_but_H_ang": 0.31, "bader_charge_e": 0.11, "atoms'_Hirshfeld_moments_muB": [0.4, 0.5, 0.9], "moment_of_the_cell_muB": 2.0, "highest_filled_and_lowest_empty_level_on_the_mesh_from_the_vacuum_eV": [-4.72, -3.89], "binding_within_the_cluster_lifted_off_and_frozen_eV": 4.16, "binding_of_that_frozen_cluster_to_the_slab_eV": 3.57, "distance_to_its_periodic_image_ang": 9.6, "atoms_from_its_middle_ang": ["Pd 1.46 0.20 0.13", "Pd -0.56 -1.36 -0.18", "Pd -0.90 1.15 0.05"], "nearest_slab_atoms_ang": ["O -0.25 1.21 -2.02", "O -2.27 -2.71 -0.67", "H 3.22 -0.94 -1.05", "O 3.71 0.77 -0.75", "O -0.05 -2.81 -2.19", "Hf 0.88 -0.78 -2.35", "H -2.55 2.91 -1.08", "H -3.07 -2.41 -0.24", "O 2.68 -1.65 -1.47", "O -3.06 2.11 -1.41", "O 2.10 0.81 -2.82", "H 4.48 0.80 -0.16", "Hf -2.09 -2.32 -2.72", "H -0.95 4.30 -0.28", "Hf -2.03 1.08 -3.06"]}, "heaped": {"shape": "planar", "raised_atoms": 1, "distances_between_neighbours_ang": [2.45, 2.47, 2.48], "each_atom's_nearest_in_the_slab_ang": ["O 3.70", "O 2.23, O 2.55", "O 2.15, O 2.24"], "heights_over_the_clean_slab's_highest_atom_but_H_ang": [2.25, 0.57, 0.56], "largest_move_of_a_slab_atom_but_H_ang": 0.72, "bader_charge_e": -0.01, "atoms'_Hirshfeld_moments_muB": [0.0, 0.0, 0.0], "moment_of_the_cell_muB": 0.0, "highest_filled_and_lowest_empty_level_on_the_mesh_from_the_vacuum_eV": [-4.52, -3.84], "binding_within_the_cluster_lifted_off_and_frozen_eV": 4.22, "binding_of_that_frozen_cluster_to_the_slab_eV": 3.31, "distance_to_its_periodic_image_ang": 10.0, "atoms_from_its_middle_ang": ["Pd -0.52 -0.72 1.12", "Pd 1.26 -0.35 -0.56", "Pd -0.74 1.07 -0.57"], "nearest_slab_atoms_ang": ["O -0.47 1.97 -2.50", "O 2.80 -1.87 -1.06", "O -2.56 2.31 -1.01", "O 2.00 0.42 -2.88", "Hf -0.06 -0.21 -2.88", "H 3.61 -1.89 -0.54", "H -3.27 2.51 -0.40", "O 1.09 -2.00 -3.12", "H -3.55 -0.19 -1.16", "Hf 3.07 -1.41 -3.10", "Hf -2.55 2.31 -3.06"]}}, "lone_adatom": {"binding_against_the_free_atom_eV": {"r²SCAN+rVV10": 2.72, "PBEsol": 2.68, "rev-vdW-DF2": 2.37}, "in_r²SCAN+rVV10": {"each_atom's_nearest_in_the_slab_ang": ["O 2.12, O 2.12"], "heights_over_the_clean_slab's_highest_atom_but_H_ang": [0.06], "largest_move_of_a_slab_atom_but_H_ang": 0.81, "bader_charge_e": 0.03, "atoms'_Hirshfeld_moments_muB": [0.0], "moment_of_the_cell_muB": 0.0, "highest_filled_and_lowest_empty_level_on_the_mesh_from_the_vacuum_eV": [-5.51, -2.11]}}, "free_atom's_unpaired_electrons": {"r²SCAN+rVV10": 0.0, "PBEsol": 0.0, "rev-vdW-DF2": 0.0, "HSE06+D3(BJ)": 0.0}, "bulk_metal_cohesive_energy_eV": {"r²SCAN+rVV10": 4.44, "PBEsol": 4.44, "rev-vdW-DF2": 4.02}, "clean_slab_in_r²SCAN+rVV10": {"band_edges_from_the_vacuum_on_a_2x2_mesh_through_Gamma_eV": [-7.01, -2.15]}, "other_runs": "Those of the lone adatom, the clean slab and the other references are in this pair's record of two atoms, and each smaller cluster's in its own.", "run_times": ["relaxations with a learned potential, and not DFT, 4 runs (129 atoms): 1 to 23 s each on one shared H100.", "search for a cluster's structures on the learned potential PET-MAD-S v1.6.0 (129 atoms): 1,133 s on 8 vCPUs (AMD EPYC).", "search for a cluster's structures on the learned potential PET-OMat-S v1.0.0 (129 atoms): 792 s on 8 vCPUs (Intel Xeon).", "r²SCAN+rVV10 points of a first look at a cluster, in the DFT code, 11 runs (129 atoms): 14 to 22 s each on one H100.", "r²SCAN+rVV10 points of a first look at a cluster (first steps chosen on PET-MAD-S v1.6.0, corrected to them), in the DFT code, 3 runs (129 atoms): 25 to 34 s each on one H100.", "r²SCAN+rVV10 points of a first look at a cluster (first steps chosen on PET-OMat-S v1.0.0, corrected to them), in the DFT code, 4 runs (129 atoms): 24 to 39 s each on one H100.", "r²SCAN+rVV10 points that relax a cluster, in the DFT code, 5 runs (129 atoms): 10 to 35 s each on one H100.", "r²SCAN+rVV10 points that relax a cluster (first steps chosen on PET-OMat-S v1.0.0, corrected to them), in the DFT code, 2 runs (129 atoms): 21 to 31 s each on one H100.", "r²SCAN+rVV10 points that relax a cluster, with the search for lower states, in the DFT code, 2 runs (129 atoms): 74 to 143 s each on one H100.", "r²SCAN+rVV10 points that relax a cluster, with the search for lower states (first steps chosen on PET-OMat-S v1.0.0, corrected to them), in the DFT code (129 atoms): 57 s on one H100.", "PBEsol points that relax a cluster, with the search for lower states, in the DFT code, 2 runs (129 atoms): 40 to 117 s each on one H100.", "rev-vdW-DF2 points that relax a cluster, with the search for lower states, in the DFT code, 2 runs (129 atoms): 36 to 89 s each on one H100.", "r²SCAN+rVV10 single points of a cluster lifted off its slab, with the search for lower states, in the DFT code, 2 runs (3 atoms): 22 to 28 s each on one H100."]}